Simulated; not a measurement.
{"material": "P6/mmm AlB₂(0001) on P6₃/mmc MoSe₂(0001)", "family": "metals on semiconductors and insulators", "design": {"substrate": "MoSe2", "film": "AlB2", "fit": 1}, "method": "One abrupt interface between two stoichiometric slabs in vacuum, at 0 K, with the film strained to the substrate. Indices are on the axes of each space group's standard setting. Each crystal was relaxed beforehand in r²SCAN+rVV10 in VASP. The learned potential PET-MAD ranked its faces and endings, and with D3 chose the arrangement, and but for magnetic metals and some other magnets set the film's thinning and inner displacements and each slab's far face, which DFT holds as they are. r²SCAN+rVV10 in our DFT code (PAW, 480 eV, dipole correction) relaxed up to 6 Å on each side of the interface, and the same atoms of each slab alone, for up to three pairs of endings. The values are those of the pair with the highest work of separation less the cost of its two cuts, which is the potential's less what the bare slabs gain in DFT. Band edges are those of the unstrained bulk crystals in HSE06, plus any spin–orbit shift from r²SCAN in VASP, lined up by the atoms' potentials in each slab's middle, and followed to the interface along any field there.", "check_against_measurements": {"summary": "The barriers were compared with published measurements on 249 pairs, whatever face was measured and with a pair's two barriers related by its measured gap, and were 0.45 eV off for electrons and 0.53 for holes (root mean square), with the largest misses on wide gaps. Their differences between two substrates under one metal beat predicting none, though for electrons only narrowly without the gaps of over 5 eV, but those between two metals on one substrate didn't: they were 0.44 eV off against 0.38, though 70% of those measured at 0.2 eV or more had the right sign. The works were compared with those of 62 pairs, mostly from liquid drops on ceramics or glass and then raised by 28% (the median by which the solid metals' calculated surface energies exceed their liquids' measured surface tensions), and were 0.76 J/m² too high on average, most of all on nitrides, SiC and diamond, and their differences were worse than predicting none (1.04 against 0.54 J/m²). The dipole is unchecked. Where two metals' barriers were calculated to differ by 0.65 eV or more, the measured difference was typically a third of that, so a ranking of metals is the calculation's, and may not hold in real contacts. The 25 electron barriers that were calculated at 0.6 eV or less, with 1.5 eV or more for holes, were 0.5 eV too low on average. About a fifth of the library was added after this comparison: most of its magnets, ordered alloys and semimetals, every crystal of over 24 atoms, and those with Pr, Nd or a noble gas. Eleven electron barriers with those metals, seven of them Cr's, were then 0.77 eV off, or 0.43 without Cr on BN, which was 2.2 eV too low. Three more were stopped unfinished.", "properties": {"electron barrier": {"bar": "missed, with an error in a change of substrate of 0.63 eV, against a bar of 0.40 and 1.31 for predicting no change", "least_change_taken_as_resolved": "0.65 eV"}, "hole barrier": {"bar": "missed, with an error in a change of substrate of 0.80 eV, against a bar of 0.40 and 1.71 for predicting no change", "least_change_taken_as_resolved": "0.8 eV"}}, "failed": {"a barrier's change between two metals on one substrate": "an error of 0.44 eV, against a bar of 0.40 and 0.38 for predicting no change", "work of separation": "an error in a change of 1.04 J/m², against a bar of 0.45 and 0.54 for predicting no change"}}, "known_limit": "Against measurements of liquid metals on crystals with a gap, this method's works of separation did worse than predicting no change. They are those of ideal, clean faces, and can be many times the measured ones, above all on diamond, SiC and nitrides.", "warnings": ["Nothing tests how far the two crystals would react in time, or whether this interface could be grown. Other faces, endings or oxygen contents can give very different values."], "caution": "Some of these results are doubtful; see the notes after them.", "substrate": {"formula": "MoSe2", "space_group": "P6_3/mmc", "lattice_lengths_A": [3.31, 3.31, 13.126], "face": "(0001)", "cells_in_the_ending": 1, "outer_planes_before_relaxing": "Se, Mo at 1.7 Å", "on_the_relaxed_bare_face": "each element's outermost atom lies at a depth of 0.0 Å for Se and 1.7 Å for Mo", "hse06_gap_eV": 1.4, "r2scan_rvv10_gap_without_spin_orbit_coupling_eV": 1.0, "spin_orbit_coupling_included": true, "bare_ionisation_energy_eV": 5.4, "bare_electron_affinity_eV": 4.0}, "film": {"formula": "AlB2", "space_group": "P6/mmm", "lattice_lengths_A": [2.988, 2.988, 3.265], "face": "(0001)", "cells_in_the_ending": 1, "outer_planes_before_relaxing": "B₂, Al at 1.6 Å", "on_the_relaxed_bare_face": "each element's outermost atom lies at a depth of 0.0 Å for B and 1.5 Å for Al", "note": "The lattice lengths are the unstrained crystal's, and the bare levels the strained film's.", "bare_work_function_eV": 6.03}, "fit": "9 cells of AlB₂(0001) on 7 of MoSe₂(0001), with [2-1-10] along [5-4-10], in 66.4 Å² and 192 atoms; the film is strained by −2.3% and −2.3% in the plane and +0.4% along its normal", "values": {"electron_barrier_eV": 1.25, "hole_barrier_eV": 0.15, "work_of_separation_J_per_m2": 0.42, "shortest_distance_across_A": 3.36, "interface_dipole_eV": 0.78}, "standard_errors": {"electron_barrier_eV": 0.2, "hole_barrier_eV": 0.2, "interface_dipole_eV": 0.2}, "definitions": {"electron_barrier_eV": "The substrate's conduction edge less the Fermi level.", "hole_barrier_eV": "The Fermi level less the substrate's valence edge.", "work_of_separation_J_per_m2": "The energy to part the interface into two relaxed slabs, with the film still strained.", "shortest_distance_across_A": "The shortest distance between an atom of the substrate and one of the film.", "interface_dipole_eV": "How far joining raises the film's levels against the substrate's, from where a common vacuum level puts them.", "standard_errors": "Rough allowances for tied endings, a field in a slab, charge in r²SCAN's bands or a semimetal's gap on the k-mesh. They aren't statistical, and leave out the method's own error."}, "search": ["the learned potential PET-MAD, with D3's dispersion, relaxed 32 placings of 2 pairs of endings, and has a work of separation of 0.44 J/m² for this one", "MoSe₂ ends, before relaxing and in one cell of its face, in Se, Mo at 1.7 Å", "AlB₂ ends, before relaxing and in one cell of its face, in B₂, Al at 1.6 Å"], "other_endings": ["in the same DFT with AlB₂ ending in Al, B₂ at 1.6 Å, which ranks 0.04 J/m² behind: electron barrier 0.55 eV, hole barrier 0.85 eV, dipole −0.13 eV and work of separation 0.40 J/m², with a bare work function of 4.43 eV for AlB₂ and Al–Se nearest across (its joined cell's furthest atom, of Mo, moved 0.16 Å)"], "bonding": "shortest distance across 3.36 Å (B–Se, the film's atom first); contacts within 1.17 times their covalent radii and 0.7 Å of both atoms' shortest: none", "structure": {"cell_A": [[-1.655, 8.6, 0.0], [-6.62, -5.733, 0.0], [0.0, 0.0, 51.2]], "symbols": "Se Mo Se Se Mo Se Se Mo Se Se Mo Se Se Mo Se Se Mo Se Se Mo Se Se Mo Se Se Mo Se Se Mo Se Se Mo Se Se Mo Se Se Mo Se Se Mo Se Se Mo Se Se Mo Se Se Mo Se Se Mo Se Se Mo Se Se Mo Se Se Mo Se Se Mo Se Se Mo Se Se Mo Se Se Mo Se Se Mo Se Se Mo Se Se Mo Se Al B B Al B B Al B B Al B B Al B B Al B B Al B B Al B B Al B B Al B B Al B B Al B B Al B B Al B B Al B B Al B B Al B B Al B B Al B B Al B B Al B B Al B B Al B B Al B B Al B B Al B B Al B B Al B B Al B B Al B B Al B B Al B B Al B B Al B B Al B B Al B B", "substrate_atoms": 84, "positions_from_the_learned_potential_A": [[-3.31, -1.91, 6.67], [-4.96, -0.96, 8.32], [-3.31, -1.91, 9.97], [-4.96, -0.96, 13.26], [-3.31, -1.91, 14.92], [-4.96, -0.96, 16.57], [-3.31, -1.91, 19.82], [-4.96, -0.96, 21.48], [-3.31, -1.91, 23.14], [-4.98, -0.93, 26.39], [-3.32, -1.89, 28.04], [-4.98, -0.93, 29.69], [-4.96, 0.96, 6.67], [-6.62, 1.91, 8.32], [-4.96, 0.95, 9.97], [-6.62, 1.91, 13.26], [-4.96, 0.96, 14.92], [-6.62, 1.91, 16.57], [-4.96, 0.96, 19.82], [-6.62, 1.91, 21.48], [-4.96, 0.96, 23.14], [-6.63, 1.94, 26.39], [-4.98, 0.98, 28.04], [-6.63, 1.93, 29.69], [-1.65, 0.96, 6.67], [-3.31, 1.91, 8.32], [-1.65, 0.95, 9.97], [-3.31, 1.91, 13.26], [-1.66, 0.96, 14.92], [-3.31, 1.91, 16.57], [-1.66, 0.96, 19.82], [-3.31, 1.91, 21.48], [-1.66, 0.96, 23.14], [-3.32, 1.94, 26.39], [-1.67, 0.98, 28.04], [-3.33, 1.94, 29.69], [-3.31, 3.82, 6.67], [-4.96, 4.78, 8.32], [-3.31, 3.82, 9.97], [-4.96, 4.78, 13.26], [-3.31, 3.82, 14.92], [-4.96, 4.78, 16.57], [-3.31, 3.82, 19.82], [-4.96, 4.78, 21.48], [-3.31, 3.82, 23.14], [-4.98, 4.8, 26.39], [-3.32, 3.85, 28.04], [-4.98, 4.81, 29.69], [-6.62, 3.82, 6.67], [-6.62, -3.82, 8.32], [-6.62, 3.82, 9.97], [-6.62, -3.82, 13.26], [-6.62, 3.82, 14.92], [-6.62, -3.82, 16.57], [-6.62, 3.82, 19.82], [-6.62, -3.82, 21.48], [-6.62, 3.82, 23.14], [-6.63, -3.8, 26.39], [-6.64, 3.85, 28.05], [-6.64, -3.8, 29.69], [-6.62, -1.91, 6.67], [-1.65, 4.78, 8.32], [-6.62, -1.91, 9.97], [-1.66, 4.78, 13.26], [-6.62, -1.91, 14.92], [-1.66, 4.78, 16.57], [-6.62, -1.91, 19.82], [-1.66, 4.78, 21.48], [-6.62, -1.91, 23.14], [-1.67, 4.8, 26.39], [-6.64, -1.89, 28.04], [-1.67, 4.8, 29.69], [-1.65, 6.69, 6.67], [-1.65, -0.96, 8.32], [-1.65, 6.69, 9.97], [-1.66, -0.96, 13.26], [-1.66, 6.69, 14.92], [-1.66, -0.96, 16.57], [-1.66, 6.69, 19.82], [-1.66, -0.96, 21.48], [-1.66, 6.69, 23.14], [-1.67, -0.93, 26.39], [-1.67, 6.71, 28.04], [-1.67, -0.93, 29.69], [-1.18, 2.02, 44.53], [-7.25, -2.13, 42.73], [-6.14, -3.41, 42.73], [-1.18, 2.01, 41.13], [-7.25, -2.13, 39.5], [-6.14, -3.4, 39.51], [-1.18, 2.01, 37.87], [-7.24, -2.13, 36.27], [-6.14, -3.41, 36.26], [-1.17, 2.01, 34.53], [-7.24, -2.13, 33.02], [-6.13, -3.4, 33.01], [-1.73, 4.88, 44.53], [-7.8, 0.74, 42.73], [-6.69, -0.54, 42.73], [-1.73, 4.88, 41.13], [-7.8, 0.74, 39.5], [-6.7, -0.54, 39.51], [-1.73, 4.88, 37.87], [-7.79, 0.73, 36.27], [-6.69, -0.54, 36.26], [-1.72, 4.88, 34.53], [-7.79, 0.74, 33.01], [-6.69, -0.54, 33.02], [-2.28, 7.75, 44.53], [-6.69, -5.0, 42.73], [-7.25, 2.33, 42.73], [-2.28, 7.74, 41.13], [-6.69, -5.0, 39.5], [-7.25, 2.33, 39.51], [-2.28, 7.74, 37.87], [-6.69, -5.0, 36.27], [-7.24, 2.33, 36.26], [-2.28, 7.74, 34.53], [-6.69, -5.0, 33.02], [-7.24, 2.33, 33.01], [-5.59, -1.81, 44.53], [-5.04, -0.22, 42.73], [-3.94, -1.49, 42.73], [-5.59, -1.81, 41.13], [-5.04, -0.22, 39.5], [-3.94, -1.49, 39.51], [-5.59, -1.81, 37.87], [-5.03, -0.22, 36.26], [-3.93, -1.5, 36.27], [-5.59, -1.81, 34.53], [-5.03, -0.22, 33.01], [-3.93, -1.5, 33.02], [-6.14, 1.06, 44.53], [-5.59, 2.65, 42.73], [-4.49, 1.37, 42.73], [-6.15, 1.06, 41.13], [-5.59, 2.65, 39.5], [-4.49, 1.37, 39.51], [-6.14, 1.05, 37.87], [-5.58, 2.65, 36.27], [-4.48, 1.37, 36.27], [-6.14, 1.06, 34.53], [-5.58, 2.65, 33.02], [-4.48, 1.37, 33.02], [-6.7, 3.93, 44.53], [-4.49, -3.09, 42.73], [-5.04, 4.24, 42.73], [-6.7, 3.92, 41.13], [-4.49, -3.09, 39.5], [-5.04, 4.24, 39.51], [-6.69, 3.92, 37.87], [-4.48, -3.09, 36.27], [-5.03, 4.24, 36.26], [-6.69, 3.92, 34.53], [-4.48, -3.09, 33.02], [-5.03, 4.24, 33.01], [-3.39, 0.11, 44.53], [-2.83, 1.69, 42.73], [-1.73, 0.42, 42.73], [-3.39, 0.1, 41.13], [-2.83, 1.69, 39.5], [-1.73, 0.42, 39.51], [-3.38, 0.1, 37.87], [-2.83, 1.69, 36.26], [-1.72, 0.42, 36.27], [-3.38, 0.1, 34.53], [-2.82, 1.69, 33.01], [-1.72, 0.42, 33.02], [-3.94, 2.97, 44.53], [-3.38, 4.56, 42.73], [-2.28, 3.28, 42.73], [-3.94, 2.97, 41.13], [-3.38, 4.56, 39.5], [-2.28, 3.28, 39.51], [-3.94, 2.96, 37.87], [-3.38, 4.56, 36.27], [-2.27, 3.28, 36.27], [-3.93, 2.96, 34.53], [-3.38, 4.55, 33.02], [-2.27, 3.28, 33.02], [-4.49, 5.84, 44.53], [-2.28, -1.18, 42.73], [-2.83, 6.15, 42.73], [-4.49, 5.83, 41.13], [-2.28, -1.18, 39.5], [-2.83, 6.15, 39.51], [-4.49, 5.83, 37.87], [-2.27, -1.18, 36.26], [-2.83, 6.15, 36.26], [-4.48, 5.83, 34.53], [-2.28, -1.18, 33.01], [-2.83, 6.15, 33.02]], "relaxed_positions_A": [[-3.31, -1.91, 6.67], [-4.96, -0.96, 8.32], [-3.31, -1.91, 9.97], [-4.96, -0.96, 13.26], [-3.31, -1.91, 14.92], [-4.96, -0.96, 16.57], [-3.31, -1.91, 19.82], [-4.96, -0.96, 21.48], [-3.31, -1.91, 23.14], [-4.97, -0.94, 26.39], [-3.32, -1.9, 28.04], [-4.97, -0.94, 29.7], [-4.96, 0.96, 6.67], [-6.62, 1.91, 8.32], [-4.96, 0.95, 9.97], [-6.62, 1.91, 13.26], [-4.96, 0.96, 14.92], [-6.62, 1.91, 16.57], [-4.96, 0.96, 19.82], [-6.62, 1.91, 21.48], [-4.96, 0.96, 23.14], [-6.63, 1.93, 26.39], [-4.97, 0.97, 28.04], [-6.63, 1.92, 29.7], [-1.65, 0.96, 6.67], [-3.31, 1.91, 8.32], [-1.65, 0.95, 9.97], [-3.31, 1.91, 13.26], [-1.66, 0.96, 14.92], [-3.31, 1.91, 16.57], [-1.66, 0.96, 19.82], [-3.31, 1.91, 21.48], [-1.66, 0.96, 23.14], [-3.32, 1.93, 26.39], [-1.66, 0.97, 28.04], [-3.32, 1.93, 29.7], [-3.31, 3.82, 6.67], [-4.96, 4.78, 8.32], [-3.31, 3.82, 9.97], [-4.96, 4.78, 13.26], [-3.31, 3.82, 14.92], [-4.96, 4.78, 16.57], [-3.31, 3.82, 19.82], [-4.96, 4.78, 21.48], [-3.31, 3.82, 23.14], [-4.97, 4.79, 26.39], [-3.32, 3.84, 28.04], [-4.97, 4.8, 29.7], [-6.62, 3.82, 6.67], [-6.62, -3.82, 8.32], [-6.62, 3.82, 9.97], [-6.62, -3.82, 13.26], [-6.62, 3.82, 14.92], [-6.62, -3.82, 16.57], [-6.62, 3.82, 19.82], [-6.62, -3.82, 21.48], [-6.62, 3.82, 23.14], [-6.63, -3.81, 26.39], [-6.63, 3.84, 28.05], [-6.63, -3.81, 29.7], [-6.62, -1.91, 6.67], [-1.65, 4.78, 8.32], [-6.62, -1.91, 9.97], [-1.66, 4.78, 13.26], [-6.62, -1.91, 14.92], [-1.66, 4.78, 16.57], [-6.62, -1.91, 19.82], [-1.66, 4.78, 21.48], [-6.62, -1.91, 23.14], [-1.66, 4.79, 26.39], [-6.63, -1.9, 28.04], [-1.66, 4.79, 29.7], [-1.65, 6.69, 6.67], [-1.65, -0.96, 8.32], [-1.65, 6.69, 9.97], [-1.66, -0.96, 13.26], [-1.66, 6.69, 14.92], [-1.66, -0.96, 16.57], [-1.66, 6.69, 19.82], [-1.66, -0.96, 21.48], [-1.66, 6.69, 23.14], [-1.66, -0.94, 26.39], [-1.66, 6.7, 28.04], [-1.66, -0.94, 29.7], [-1.17, 2.02, 44.49], [-7.24, -2.13, 42.68], [-6.14, -3.41, 42.68], [-1.18, 2.01, 41.09], [-7.24, -2.13, 39.46], [-6.14, -3.4, 39.46], [-1.17, 2.01, 37.82], [-7.24, -2.13, 36.24], [-6.14, -3.4, 36.24], [-1.17, 2.01, 34.48], [-7.23, -2.12, 33.02], [-6.14, -3.42, 33.02], [-1.73, 4.88, 44.49], [-7.79, 0.74, 42.68], [-6.69, -0.54, 42.68], [-1.73, 4.88, 41.09], [-7.79, 0.74, 39.46], [-6.69, -0.54, 39.46], [-1.72, 4.88, 37.82], [-7.79, 0.73, 36.24], [-6.69, -0.54, 36.24], [-1.72, 4.88, 34.48], [-7.79, 0.75, 33.02], [-6.69, -0.55, 33.02], [-2.28, 7.75, 44.49], [-6.69, -5.0, 42.68], [-7.24, 2.33, 42.68], [-2.28, 7.74, 41.09], [-6.69, -5.0, 39.46], [-7.24, 2.33, 39.46], [-2.28, 7.74, 37.82], [-6.69, -5.0, 36.24], [-7.24, 2.33, 36.24], [-2.28, 7.74, 34.48], [-6.68, -4.99, 33.02], [-7.25, 2.31, 33.02], [-5.59, -1.81, 44.49], [-5.03, -0.22, 42.68], [-3.93, -1.49, 42.68], [-5.59, -1.81, 41.09], [-5.03, -0.22, 39.46], [-3.93, -1.49, 39.46], [-5.59, -1.81, 37.82], [-5.03, -0.22, 36.24], [-3.93, -1.49, 36.24], [-5.58, -1.81, 34.48], [-5.03, -0.2, 33.02], [-3.93, -1.51, 33.02], [-6.14, 1.06, 44.49], [-5.59, 2.65, 42.68], [-4.48, 1.37, 42.68], [-6.14, 1.06, 41.09], [-5.59, 2.65, 39.46], [-4.48, 1.37, 39.46], [-6.14, 1.05, 37.82], [-5.59, 2.64, 36.24], [-4.48, 1.37, 36.24], [-6.14, 1.05, 34.48], [-5.58, 2.66, 33.02], [-4.49, 1.36, 33.02], [-6.69, 3.93, 44.49], [-4.48, -3.09, 42.68], [-5.03, 4.24, 42.68], [-6.69, 3.92, 41.09], [-4.48, -3.09, 39.46], [-5.04, 4.24, 39.46], [-6.69, 3.92, 37.82], [-4.48, -3.09, 36.24], [-5.03, 4.24, 36.24], [-6.69, 3.92, 34.48], [-4.48, -3.07, 33.02], [-5.04, 4.22, 33.02], [-3.38, 0.11, 44.49], [-2.83, 1.69, 42.68], [-1.72, 0.42, 42.68], [-3.38, 0.1, 41.09], [-2.83, 1.69, 39.46], [-1.73, 0.42, 39.46], [-3.38, 0.1, 37.82], [-2.83, 1.69, 36.24], [-1.72, 0.42, 36.24], [-3.38, 0.1, 34.48], [-2.82, 1.7, 33.02], [-1.73, 0.4, 33.03], [-3.93, 2.97, 44.49], [-3.38, 4.56, 42.68], [-2.28, 3.28, 42.68], [-3.93, 2.97, 41.09], [-3.38, 4.56, 39.46], [-2.28, 3.28, 39.46], [-3.93, 2.96, 37.82], [-3.38, 4.55, 36.24], [-2.27, 3.29, 36.24], [-3.93, 2.96, 34.48], [-3.37, 4.57, 33.02], [-2.28, 3.27, 33.02], [-4.48, 5.84, 44.49], [-2.28, -1.18, 42.68], [-2.83, 6.15, 42.68], [-4.49, 5.83, 41.09], [-2.28, -1.18, 39.46], [-2.83, 6.15, 39.46], [-4.48, 5.83, 37.82], [-2.28, -1.18, 36.24], [-2.83, 6.15, 36.24], [-4.48, 5.83, 34.48], [-2.27, -1.16, 33.02], [-2.83, 6.13, 33.02]], "largest_force_eV_per_A": 0.004}, "notes_on_the_results": {"warnings": ["The Fermi level has reached r²SCAN's own valence band, whose carriers hold it back, so the barriers are less sure. The edges are read just behind the relaxed atoms."]}, "run_times": ["structure search with the learned potential PET-MAD and D3 (192 atoms): 455 s on 16 vCPUs (AMD EPYC).", "r²SCAN+rVV10 potentials and edges of a bulk crystal in our DFT code (6 atoms): 5 s on 16 vCPUs (AMD EPYC).", "HSE06 band edges of a bulk crystal in our DFT code (6 atoms): 9 s on 16 vCPUs (AMD EPYC).", "r²SCAN+rVV10 relaxation of a slab in our DFT code, 5 runs (84 to 192 atoms): 42 to 539 s each on 16 vCPUs (AMD EPYC, Intel Xeon).", "r²SCAN+rVV10 single point of a slab in our DFT code, 5 runs (84 to 192 atoms): 38 to 497 s each on 16 vCPUs (AMD EPYC)."]}